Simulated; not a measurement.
{"formula": "Sr2CmOsO6", "space_group": "P2_1/c", "property": "magnetic ground state among collinear orders", "method": {"name": "r²SCAN", "program": "dft", "known_error": "On compounds of Ce, Yb and the actinides in our tests, it told rightly whether a magnet has a net moment or is an antiferromagnet in 29 of 41, and gave moments to 30 of 43 that have no magnetic order."}, "notes": ["The moments are spins alone, and a site's is that within a sphere whose radius is about 0.4 of its atom's shortest bond. That holds only a third to three quarters of a 4d or 5d ion's spin.", "A label such as O1 counts that element's sites, in the structure's order.", "The values with spin–orbit coupling rest on a further run, with no atom moved and the spins started along c. All the others leave it out.", "Nearly all the compounds of Cm from which the hull is built are copies of like elements' compounds, so a missing competing phase is likelier than usual.", "The magnetic orders were compared without spin–orbit coupling, which is strong on Os, and can change which is lowest."], "caution": "Some of these results are doubtful; see the notes after them.", "values": {"magnetic_order": "ferrimagnetic", "kind_of_order_is_decided_in_this_method": true, "net_moment_μB_per_formula_unit": 4.0, "magnetisation_T": 0.33, "site_moments_μB": {"Cm": 6.23, "Os": -1.36, "O1": -0.1, "O2": -0.1, "O3": -0.1}, "with_spin_orbit": {"sizes_of_spin_moments_μB": {"Cm": 6.03, "Os": 1.3}, "net_spin_moment_μB_per_formula_unit": 3.93}, "without_it_on_the_same_k_points": {"sizes_of_spin_moments_μB": {"Cm": 6.23, "Os": 1.36}, "net_spin_moment_μB_per_formula_unit": 4.0}, "list_of_orders": [{"order": "parallel spins", "energy_meV_per_magnetic_atom": 0}, {"order": "spins opposed in 5/6 of the Cm–Os pairs at 4.16 Å, none of the Cm–Cm pairs at 5.83 Å and half at 5.86 Å", "energy_meV_per_magnetic_atom": 6.8}, {"order": "spins opposed in 2/3 of the Cm–Os pairs at 4.16 Å, none of the Cm–Cm pairs at 5.83 Å and half at 5.86 Å", "energy_meV_per_magnetic_atom": 15.6}]}, "structure": {"cell": {"a": 5.826, "b": 5.917, "c": 10.085, "beta": 124.8}, "sites": [["Sr", "4e", 0.2612, 0.0415, 0.7507], ["Cm", "2a", 0, 0, 0], ["Os", "2d", 0.5, 0, 0.5], ["O", "4e", 0.1867, 0.0247, 0.2704], ["O", "4e", 0.2728, 0.692, 0.0431], ["O", "4e", 0.3583, 0.2285, 0.0459]], "relaxed_in": "r²SCAN", "starting_structure": "a guess, made by putting other elements into another crystal's structure, with its cell estimated from like compounds, by learned potentials and a fit to DFT's volumes"}, "ground_state": {"method": "r²SCAN", "program": "dft", "energy_above_hull_meV_per_atom": 0}, "notes_on_the_results": {"notes": ["By their coarse meshes of k-points, the list's energies can be several meV off.", "Spins are opposed in all of the Cm–Os pairs at 4.15 Å and in none of the Cm–Cm pairs at 5.83 Å. The pairs that O bridges at over 140° are Cm–O–Os at 4.15 Å (152 to 154°), all opposed.", "This is the lowest state found from 20 collinear starts. The list's distances and energies, per Cm or Os atom, are from rougher runs with fewer k-points, on the structure relaxed from parallel spins. The order that ends lowest has all of Cm–Os at 4.16 Å, none of Cm–Cm at 5.83 Å and none at 5.86 Å opposed. The list leaves out further states, from +17.1 up.", "Without a U, the gap in r²SCAN of a compound with moments on an open d shell can be several times too narrow."]}}